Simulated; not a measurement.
{"formula": "La2Ag3Sn6", "space_group": "Cmcm", "property": "plasma frequency and Fermi velocity", "method": {"name": "r²SCAN", "program": "The DFT code and BoltzTraP2 26.3.1", "known_error": "In our tests on 28 metals, its plasma frequencies missed the measured ones by 13% in the median and were mostly too high, most of all in the magnets Fe and FeSn, at 1.7 and 2.6 times the measured."}, "notes": ["BoltzTraP2 interpolated the bands from 8746 irreducible k-points. The sums over the Fermi surface are at 300 K, without spin–orbit coupling. The plasma frequency is Drude's, unscreened. All electrons are taken to have one mean free path λ, which isn't calculated. Correlations that make electrons heavier are left out."], "structure": {"cell": {"a": 6.577, "b": 26.444, "c": 6.555}, "sites": [["La", "4c", 0, 0.0968, 0.25], ["La", "4c", 0, 0.4013, 0.25], ["Ag", "4c", 0, 0.8466, 0.25], ["Ag", "8e", 0.2759, 0, 0], ["Sn", "4c", 0, 0.5687, 0.25], ["Sn", "4c", 0, 0.9496, 0.25], ["Sn", "16h", 0.2238, 0.3037, 0.5266]], "relaxed_in": "r²SCAN", "starting_structure": "a guess, made by putting other elements into another crystal's structure, and relaxing or resizing it with learned potentials"}, "values": {"plasma_frequency_eV": 2.59, "rms_fermi_velocity_1e5_m_per_s": 4.24, "resistivity_times_mean_free_path_1e-16_ohm_m2": 34.0, "lowest_plasma_frequency_eV": 2.36, "highest_plasma_frequency_eV": 2.81, "resistivity_times_mean_free_path_along_best_axis_1e-16_ohm_m2": 29.4, "resistivity_times_mean_free_path_along_worst_axis_1e-16_ohm_m2": 41.0}, "ground_state": {"method": "r²SCAN", "program": "dft", "energy_above_hull_meV_per_atom": 0, "magnetic_order": "none"}, "notes_on_the_results": {"notes": ["The plasma frequency is 2.81 eV along c, 2.59 along a and 2.36 along b, with a root mean square of 2.59. On their own k-mesh, these sums have 0.37 states per eV and atom at the Fermi level.", "The resistivity times λ is 29.4 × 10⁻¹⁶ Ω m² along c, 33.5 along a and 41.0 along b, with a harmonic mean of 34.0."]}, "run_times": {"this_property": ["r²SCAN single point with band energies, 26 runs (22 atoms, 72 k-points): from 34 s (bands at 35 k-points) to 4.7 min (bands at 875 k-points) on 16 vCPUs (Intel Xeon), summing to 71 min.", "BoltzTraP2, band interpolation and Boltzmann transport, 6 runs (22 atoms, 8 bands): from 2 s (35 irreducible k-points) to 56 s (3,112 irreducible k-points) on 4 vCPUs (AMD EPYC), summing to 73 s.", "BoltzTraP2, band interpolation and Boltzmann transport (22 atoms, 8 bands, 8,746 irreducible k-points): 3.7 min on 32 vCPUs (Intel Xeon).", "Together these used 21 vCPU-hours."]}}